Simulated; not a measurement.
{"material": "Pm-3n Mo₃Si(100) on P4₂/mnm Bi₂MgO₆(100)", "family": "metals on semiconductors and insulators", "design": {"substrate": "Bi2MgO6", "film": "Mo3Si", "fit": 1}, "method": "One abrupt interface between two stoichiometric slabs in vacuum, at 0 K, with the film strained to the substrate. Indices are on the axes of each space group's standard setting. Each crystal was relaxed beforehand in r²SCAN+rVV10 in VASP. The learned potential PET-MAD ranked its faces and endings, and with D3 chose the arrangement, and but for magnetic metals and some other magnets set the film's thinning and inner displacements and each slab's far face, which DFT holds as they are. r²SCAN+rVV10 in our DFT code (PAW, 480 eV, dipole correction) relaxed up to 6 Å on each side of the interface, and the same atoms of each slab alone, for up to three pairs of endings. The values are those of the pair with the highest work of separation less the cost of its two cuts, which is the potential's less what the bare slabs gain in DFT. Band edges are those of the unstrained bulk crystals in HSE06, plus any spin–orbit shift from r²SCAN in VASP, lined up by the atoms' potentials in each slab's middle, and followed to the interface along any field there.", "check_against_measurements": {"summary": "The barriers were compared with published measurements on 249 pairs, whatever face was measured and with a pair's two barriers related by its measured gap, and were 0.45 eV off for electrons and 0.53 for holes (root mean square), with the largest misses on wide gaps. Their differences between two substrates under one metal beat predicting none, though for electrons only narrowly without the gaps of over 5 eV, but those between two metals on one substrate didn't: they were 0.44 eV off against 0.38, though 70% of those measured at 0.2 eV or more had the right sign. The works were compared with those of 62 pairs, mostly from liquid drops on ceramics or glass and then raised by 28% (the median by which the solid metals' calculated surface energies exceed their liquids' measured surface tensions), and were 0.76 J/m² too high on average, most of all on nitrides, SiC and diamond, and their differences were worse than predicting none (1.04 against 0.54 J/m²). The dipole is unchecked. Where two metals' barriers were calculated to differ by 0.65 eV or more, the measured difference was typically a third of that, so a ranking of metals is the calculation's, and may not hold in real contacts. The 25 electron barriers that were calculated at 0.6 eV or less, with 1.5 eV or more for holes, were 0.5 eV too low on average. About a fifth of the library was added after this comparison: most of its magnets, ordered alloys and semimetals, every crystal of over 24 atoms, and those with Pr, Nd or a noble gas. Eleven electron barriers with those metals, seven of them Cr's, were then 0.77 eV off, or 0.43 without Cr on BN, which was 2.2 eV too low. Three more were stopped unfinished.", "properties": {"electron barrier": {"bar": "missed, with an error in a change of substrate of 0.63 eV, against a bar of 0.40 and 1.31 for predicting no change", "least_change_taken_as_resolved": "0.65 eV"}, "hole barrier": {"bar": "missed, with an error in a change of substrate of 0.80 eV, against a bar of 0.40 and 1.71 for predicting no change", "least_change_taken_as_resolved": "0.8 eV"}}, "failed": {"a barrier's change between two metals on one substrate": "an error of 0.44 eV, against a bar of 0.40 and 0.38 for predicting no change", "work of separation": "an error in a change of 1.04 J/m², against a bar of 0.45 and 0.54 for predicting no change"}}, "known_limit": "Against measurements of liquid metals on crystals with a gap, this method's works of separation did worse than predicting no change. They are those of ideal, clean faces, and can be many times the measured ones, above all on diamond, SiC and nitrides.", "warnings": ["Spin–orbit coupling may close or invert Bi₂MgO₆'s gap, which these edges don't allow for, so they may be out by a few tenths of an eV.", "Nothing tests how far the two crystals would react in time, or whether this interface could be grown. Other faces, endings or oxygen contents can give very different values."], "caution": "Some of these results are doubtful; see the notes after them.", "substrate": {"formula": "Bi2MgO6", "space_group": "P4_2/mnm", "lattice_lengths_A": [4.826, 4.826, 9.764], "face": "(100)", "cells_in_the_ending": 1, "outer_planes_before_relaxing": "O, O₂ at 0.5 Å, Bi₂Mg at 1.5 Å, O₃ at 2.4 Å (the cut goes through a plane of O₃, and leaves it partly filled, with O)", "on_the_relaxed_bare_face": "each element's outermost atom lies at a depth of 0.0 Å for O, 1.2 Å for Bi and 1.9 Å for Mg", "hse06_gap_eV": 1.07, "r2scan_rvv10_gap_without_spin_orbit_coupling_eV": 0.1, "spin_orbit_coupling_included": true, "bare_ionisation_energy_eV": 8.07, "bare_electron_affinity_eV": 7.0}, "film": {"formula": "Mo3Si", "space_group": "Pm-3n", "lattice_lengths_A": [4.884, 4.884, 4.884], "face": "(100)", "cells_in_the_ending": 1, "outer_planes_before_relaxing": "Mo, Mo₂Si at 1.2 Å, Mo at 2.4 Å", "on_the_relaxed_bare_face": "each element's outermost atom lies at a depth of 0.0 Å for Mo and 1.0 Å for Si", "note": "The lattice lengths are the unstrained crystal's, and the bare levels the strained film's.", "bare_work_function_eV": 4.08}, "fit": "2 cells of Mo₃Si(100) on 1 of Bi₂MgO₆(100), with [010] along [010], in 47.1 Å² and 130 atoms; the film is strained by −0.1% and −1.2% in the plane and +0.4% along its normal", "values": {"electron_barrier_eV": -1.26, "hole_barrier_eV": 2.33, "work_of_separation_J_per_m2": 4.99, "shortest_distance_across_A": 1.79, "interface_dipole_eV": -1.65}, "standard_errors": {"work_of_separation_J_per_m2": 0.02, "electron_barrier_eV": 1.29, "hole_barrier_eV": 1.29, "interface_dipole_eV": 1.45, "shortest_distance_across_A": 0.03}, "definitions": {"electron_barrier_eV": "The substrate's conduction edge less the Fermi level.", "hole_barrier_eV": "The Fermi level less the substrate's valence edge.", "work_of_separation_J_per_m2": "The energy to part the interface into two relaxed slabs, with the film still strained.", "shortest_distance_across_A": "The shortest distance between an atom of the substrate and one of the film.", "interface_dipole_eV": "How far joining raises the film's levels against the substrate's, from where a common vacuum level puts them.", "standard_errors": "Rough allowances for tied endings, a field in a slab, charge in r²SCAN's bands or a semimetal's gap on the k-mesh. They aren't statistical, and leave out the method's own error."}, "search": ["the learned potential PET-MAD, with D3's dispersion, relaxed 32 placings of 4 pairs of endings, and has a work of separation of 5.15 J/m² for this one", "Bi₂MgO₆ ends, before relaxing and in one cell of its face, in O, O₂ at 0.5 Å, Bi₂Mg at 1.5 Å, O₃ at 2.4 Å (the cut goes through a plane of O₃, and leaves it partly filled, with O)", "Mo₃Si ends, before relaxing and in one cell of its face, in Mo, Mo₂Si at 1.2 Å, Mo at 2.4 Å"], "other_endings": ["in the same DFT with Bi₂MgO₆ ending in O₃, Bi₂Mg at 1.0 Å, O₃ at 1.9 Å, O₃ at 2.4 Å, which ranks 0.01 J/m² behind: electron barrier −0.73 eV, hole barrier 1.80 eV, dipole −3.06 eV and work of separation 5.02 J/m², with a bare ionisation energy of 8.95 eV for Bi₂MgO₆ and Mo–O nearest across (its joined cell's furthest atom, of O, moved 3.37 Å; less sure, for charge in r²SCAN's own bands, a negative barrier, a rearranged joined cell and the start of a reaction or of mixing)", "in the same DFT with Mo₃Si ending in Mo₂Si, Mo at 1.2 Å, Mo₂Si at 2.4 Å, which ranks 0.80 J/m² behind: electron barrier −1.04 eV, hole barrier 2.10 eV, dipole −1.22 eV and work of separation 4.16 J/m², with a bare work function of 4.75 eV for Mo₃Si and Si–O nearest across (its joined cell's furthest atom, of O, moved 2.22 Å; less sure, for charge in r²SCAN's own bands, a negative barrier, states deep in a bare slab's gap, a rearranged joined cell, a rearranged bare slab and the start of a reaction or of mixing)", "another pair of endings ties with the first, in this ranking or in the potential's alone, so its values could have come first"], "bonding": "shortest distance across 1.79 Å (Mo–O, the film's atom first); contacts within 1.17 times their covalent radii and 0.7 Å of both atoms' shortest: Mo–O 23.3 per nm² at 1.79–2.20 Å", "structure": {"cell_A": [[4.826, 0.0, 0.0], [0.0, 9.764, 0.0], [0.0, 0.0, 50.4]], "symbols": "O O O Bi Bi Mg O O O O O O Bi Bi Mg O O O O O O Bi Bi Mg O O O O O O Bi Bi Mg O O O O O O Bi Bi Mg O O O O O O Bi Bi Mg O O O O O O Bi Bi Mg O O O O O O Bi Bi Mg O O O O O O Bi Bi Mg O O O O O O Bi Bi Mg O O O Mo Mo Si Mo Mo Mo Si Mo Mo Mo Si Mo Mo Mo Si Mo Mo Mo Si Mo Mo Mo Si Mo Mo Mo Si Mo Mo Mo Si Mo Mo Mo Si Mo Mo Mo Si Mo", "substrate_atoms": 90, "positions_from_the_learned_potential_A": [[0.42, 8.37, 6.84], [4.3, 9.17, 7.21], [2.98, 6.19, 7.41], [2.46, 1.63, 8.39], [2.43, 7.95, 8.27], [2.33, 4.99, 8.8], [1.44, 3.27, 9.18], [1.4, 6.55, 9.45], [1.54, 9.76, 9.26], [3.93, 4.83, 9.9], [3.86, 8.11, 9.86], [3.96, 1.64, 9.83], [4.79, 6.55, 10.9], [0.04, 3.24, 10.88], [0.01, 9.74, 10.79], [0.98, 1.6, 11.71], [0.89, 8.17, 11.81], [1.0, 4.88, 11.75], [3.35, 0.0, 12.28], [3.3, 6.48, 12.33], [3.34, 3.26, 12.31], [2.41, 1.63, 13.28], [2.41, 8.14, 13.28], [2.41, 4.88, 13.28], [1.49, 3.27, 14.2], [1.49, 6.49, 14.2], [1.46, 0.0, 14.23], [3.87, 4.88, 14.74], [3.9, 8.15, 14.76], [3.9, 1.61, 14.76], [0.0, 6.51, 15.69], [0.0, 3.25, 15.69], [0.0, 0.0, 15.69], [0.93, 1.61, 16.62], [0.93, 8.15, 16.62], [0.95, 4.88, 16.65], [3.37, 0.0, 17.15], [3.34, 6.49, 17.18], [3.34, 3.27, 17.18], [2.41, 1.63, 18.1], [2.41, 8.14, 18.1], [2.41, 4.88, 18.1], [1.49, 3.27, 19.03], [1.49, 6.49, 19.03], [1.46, 0.0, 19.06], [3.87, 4.88, 19.56], [3.9, 8.15, 19.59], [3.9, 1.61, 19.59], [0.0, 6.51, 20.52], [0.0, 3.25, 20.52], [0.0, 0.0, 20.52], [0.93, 1.61, 21.44], [0.93, 8.15, 21.44], [0.95, 4.88, 21.47], [3.37, 0.0, 21.97], [3.34, 6.49, 22.0], [3.34, 3.27, 22.0], [2.41, 1.63, 22.93], [2.41, 8.14, 22.93], [2.41, 4.88, 22.93], [1.49, 3.27, 23.86], [1.49, 6.49, 23.86], [1.46, 0.0, 23.88], [3.87, 4.88, 24.39], [3.9, 8.15, 24.42], [3.9, 1.61, 24.42], [0.0, 6.51, 25.34], [0.0, 3.25, 25.34], [0.0, 0.0, 25.34], [1.04, 1.63, 26.26], [0.88, 8.14, 26.39], [0.97, 4.89, 26.25], [3.68, 0.1, 27.23], [3.4, 6.39, 26.93], [3.48, 3.35, 26.95], [2.49, 1.73, 27.75], [2.35, 7.96, 27.85], [2.31, 4.86, 27.65], [1.54, 3.35, 28.71], [1.38, 6.21, 28.87], [1.46, 0.53, 29.12], [4.47, 4.5, 30.94], [4.27, 8.36, 30.66], [3.81, 1.75, 29.54], [0.71, 6.43, 30.79], [0.72, 2.47, 30.42], [4.45, 9.71, 29.14], [2.21, 0.26, 31.92], [3.35, 6.52, 32.33], [3.46, 2.4, 32.32], [4.56, 6.57, 43.44], [2.06, 6.58, 43.44], [0.89, 4.14, 43.56], [3.31, 4.14, 42.6], [0.9, 5.36, 41.17], [0.9, 2.92, 41.17], [3.31, 6.58, 41.18], [3.31, 4.14, 40.03], [4.51, 6.58, 38.78], [2.1, 6.58, 38.78], [0.89, 4.14, 38.78], [3.32, 4.13, 37.58], [0.9, 5.35, 36.39], [0.9, 2.91, 36.33], [3.29, 6.6, 36.36], [3.33, 4.14, 35.13], [4.56, 6.55, 34.08], [2.05, 6.62, 34.0], [0.98, 4.16, 33.95], [3.43, 4.34, 32.65], [4.56, 1.69, 43.44], [2.06, 1.7, 43.44], [0.89, 9.02, 43.56], [3.31, 9.02, 42.6], [0.9, 0.48, 41.17], [0.9, 7.81, 41.17], [3.31, 1.7, 41.18], [3.31, 9.02, 40.03], [4.51, 1.7, 38.78], [2.1, 1.7, 38.78], [0.89, 9.02, 38.78], [3.3, 9.03, 37.54], [0.89, 0.48, 36.35], [0.88, 7.8, 36.39], [3.29, 1.69, 36.28], [3.26, 9.04, 35.02], [4.57, 1.79, 33.96], [2.08, 1.57, 33.72], [0.77, 9.01, 33.98], [3.26, 8.67, 32.36]], "relaxed_positions_A": [[0.42, 8.37, 6.84], [4.3, 9.17, 7.21], [2.98, 6.19, 7.41], [2.46, 1.63, 8.39], [2.43, 7.95, 8.27], [2.33, 4.99, 8.8], [1.44, 3.27, 9.18], [1.4, 6.55, 9.45], [1.54, 9.76, 9.26], [3.93, 4.83, 9.9], [3.86, 8.11, 9.86], [3.96, 1.64, 9.83], [4.79, 6.55, 10.9], [0.04, 3.24, 10.88], [0.01, 9.74, 10.79], [0.98, 1.6, 11.71], [0.89, 8.17, 11.81], [1.0, 4.88, 11.75], [3.35, 0.0, 12.28], [3.3, 6.48, 12.33], [3.34, 3.26, 12.31], [2.41, 1.63, 13.28], [2.41, 8.14, 13.28], [2.41, 4.88, 13.28], [1.49, 3.27, 14.2], [1.49, 6.49, 14.2], [1.46, 0.0, 14.23], [3.87, 4.88, 14.74], [3.9, 8.15, 14.76], [3.9, 1.61, 14.76], [0.0, 6.51, 15.69], [0.0, 3.25, 15.69], [0.0, 0.0, 15.69], [0.93, 1.61, 16.62], [0.93, 8.15, 16.62], [0.95, 4.88, 16.65], [3.37, 0.0, 17.15], [3.34, 6.49, 17.18], [3.34, 3.27, 17.18], [2.41, 1.63, 18.1], [2.41, 8.14, 18.1], [2.41, 4.88, 18.1], [1.49, 3.27, 19.03], [1.49, 6.49, 19.03], [1.46, 0.0, 19.06], [3.87, 4.88, 19.56], [3.9, 8.15, 19.59], [3.9, 1.61, 19.59], [0.0, 6.51, 20.52], [0.0, 3.25, 20.52], [0.0, 0.0, 20.52], [0.93, 1.61, 21.44], [0.93, 8.15, 21.44], [0.95, 4.88, 21.47], [3.37, 0.0, 21.97], [3.34, 6.49, 22.0], [3.34, 3.27, 22.0], [2.41, 1.63, 22.93], [2.41, 8.14, 22.93], [2.41, 4.88, 22.93], [1.49, 3.27, 23.86], [1.49, 6.49, 23.86], [1.46, 0.0, 23.88], [3.87, 4.88, 24.39], [3.9, 8.15, 24.42], [3.9, 1.61, 24.42], [0.0, 6.51, 25.34], [0.0, 3.25, 25.34], [0.0, 0.0, 25.34], [1.04, 1.62, 26.27], [0.88, 8.15, 26.4], [0.97, 4.89, 26.26], [3.68, 0.1, 27.22], [3.4, 6.39, 26.93], [3.47, 3.36, 26.95], [2.49, 1.74, 27.75], [2.37, 7.97, 27.83], [2.3, 4.86, 27.67], [1.53, 3.35, 28.75], [1.44, 6.24, 28.9], [1.47, 0.5, 29.11], [4.45, 4.52, 30.91], [4.3, 8.37, 30.64], [3.81, 1.75, 29.52], [0.69, 6.46, 30.81], [0.71, 2.46, 30.45], [4.46, 9.71, 29.15], [2.27, 0.28, 31.92], [3.35, 6.57, 32.33], [3.36, 2.45, 32.33], [4.54, 6.55, 43.46], [2.05, 6.56, 43.46], [0.88, 4.12, 43.58], [3.29, 4.12, 42.62], [0.88, 5.34, 41.19], [0.88, 2.9, 41.19], [3.29, 6.56, 41.2], [3.29, 4.12, 40.05], [4.5, 6.56, 38.8], [2.08, 6.56, 38.8], [0.88, 4.12, 38.8], [3.29, 4.11, 37.6], [0.88, 5.34, 36.42], [0.88, 2.91, 36.35], [3.28, 6.57, 36.37], [3.27, 4.1, 35.16], [4.58, 6.52, 34.06], [2.06, 6.57, 34.02], [0.95, 4.15, 33.94], [3.44, 4.39, 32.63], [4.54, 1.67, 43.46], [2.05, 1.68, 43.46], [0.88, 9.0, 43.58], [3.29, 9.0, 42.62], [0.88, 0.46, 41.19], [0.88, 7.79, 41.19], [3.29, 1.68, 41.2], [3.29, 9.0, 40.05], [4.5, 1.68, 38.8], [2.08, 1.68, 38.8], [0.88, 9.0, 38.8], [3.28, 9.02, 37.55], [0.86, 0.47, 36.36], [0.87, 7.79, 36.4], [3.28, 1.67, 36.27], [3.23, 9.01, 35.05], [4.61, 1.8, 33.9], [2.07, 1.51, 33.69], [0.75, 8.99, 33.99], [3.33, 8.69, 32.42]], "largest_force_eV_per_A": 0.044}, "notes_on_the_results": {"warnings": ["Alone, the slab of Bi₂MgO₆ has states deep in its gap, as a face that isn't fully reconstructed does. Its bare levels, the dipole and the work may therefore be far from a real surface's, and so may the line-up where the crystals hardly bond.", "The Fermi level has reached r²SCAN's own conduction band, whose carriers hold it back, so the barriers are less sure. The edges are read just behind the relaxed atoms.", "A negative barrier's size isn't reliable, since the edges were corrected after the charge had settled, and the k-mesh misses the band's extremum. It means that there is little or no barrier, and that the other is about the gap.", "The joined cell has rearranged, moving an atom of O in Bi₂MgO₆ by 3.2 Å, and another search could end elsewhere.", "The crystals have begun to react or mix, and the values include that. These atoms have lost at least half of their shortest bonds to their own crystal, and are bonded to the other: 3 O of Bi₂MgO₆ (from Bi to Mo).", "Alone, the slab of Bi₂MgO₆ has rearranged, moving an atom of O by 2.9 Å. Its bare levels are that slab's, and the work is measured against it."]}, "run_times": ["structure search with the learned potential PET-MAD and D3 (130 atoms): 515 s on 16 vCPUs (AMD EPYC).", "r²SCAN+rVV10 potentials and edges of a bulk crystal in our DFT code (18 atoms): 6 s on 16 vCPUs (AMD EPYC).", "HSE06 band edges of a bulk crystal in our DFT code (18 atoms): 12 s on 16 vCPUs (AMD EPYC).", "r²SCAN+rVV10 relaxation of a slab in our DFT code, 7 runs (40 to 130 atoms): 74 to 848 s each on 16 vCPUs (AMD EPYC, Intel Xeon).", "r²SCAN+rVV10 single point of a slab in our DFT code, 7 runs (40 to 130 atoms): 40 to 524 s each on 16 vCPUs (AMD EPYC, Intel Xeon)."]}